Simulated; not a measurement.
{"material": "F-43m InSb(100) on P-3m1 La₂O₃(0001)", "family": "junctions of semiconductors and insulators", "design": {"substrate": "La2O3", "film": "InSb", "fit": 1}, "method": "One abrupt interface between two stoichiometric slabs in vacuum, at 0 K, with the film strained to the substrate. Indices are on the axes of each space group's standard setting. Each crystal was relaxed beforehand in r²SCAN+rVV10 in VASP. The learned potential PET-MAD ranked its faces and endings, and with D3 chose the arrangement, and but for magnetic metals and some other magnets set the film's thinning and inner displacements and each slab's far face, which DFT holds as they are. r²SCAN+rVV10 in our DFT code (PAW, 480 eV, dipole correction) relaxed up to 6 Å on each side of the interface, and the same atoms of each slab alone, for up to three pairs of endings. The values are those of the pair with the highest work of separation less the cost of its two cuts, which is the potential's. Band edges are those of the unstrained bulk crystals in HSE06, plus any spin–orbit shift, lined up by the atoms' potentials in each slab's middle, and followed to the interface along any field there. The spin–orbit shifts of InSb are HSE06's own, on that build. They're how far the whole zone's edges move, against the mean potential, when the coupling is turned on. The spin–orbit shifts of La₂O₃ are from r²SCAN in VASP.", "check_against_measurements": {"summary": "The valence offsets were compared with published measurements on 103 pairs, whatever face was measured, and the conduction offsets on 40, many of them derived from measured gaps. They were 0.91 and 0.93 eV off (root mean square). Half of the valence offsets were within 0.38 eV, but 19 missed by over 1 eV, and the worst by 3.9 eV. Sorted afterwards, those with a face that is said to be made neutral by a partly filled plane, or with a warning of a field, did no better than predicting no change, and those with a gap of over 6 eV were about 1.2 eV off. The work and the dipole are unchecked. About a fifth of the library was added after this comparison: most of its magnets, ordered alloys and semimetals, every crystal of over 24 atoms, and those with Pr, Nd or a noble gas.", "properties": {"valence offset": {"bar": "missed, with a mean error in a change of 0.92 eV, against a bar of 0.35 and 1.76 for predicting no change", "least_change_taken_as_resolved": "0.95 eV"}, "conduction offset": {"bar": "missed, with a mean error in a change of 0.70 eV, against a bar of 0.35 and 1.42 for predicting no change", "least_change_taken_as_resolved": "0.95 eV"}}}, "known_limit": "Our DFT code often warns that a k-mesh, which is shifted off Γ, lacks the crystal's symmetry. For 107 bulk crystals with that warning, the HSE06 gaps were within 0.1 eV of VASP's. Its effect on the slabs is untested.", "warnings": ["Nothing tests how far the two crystals would react in time, or whether this interface could be grown. Other faces, endings or oxygen contents can give very different values."], "caution": "Some of these results are doubtful; see the notes after them.", "substrate": {"formula": "La2O3", "space_group": "P-3m1", "lattice_lengths_A": [3.924, 3.924, 6.077], "face": "(0001)", "cells_in_the_ending": 1, "outer_planes_before_relaxing": "O, La at 0.7 Å, O at 2.1 Å", "on_the_relaxed_bare_face": "each element's outermost atom lies at a depth of 0.0 Å for O and 0.6 Å for La", "hse06_gap_eV": 5.27, "r2scan_rvv10_gap_without_spin_orbit_coupling_eV": 4.18, "spin_orbit_coupling_included": true, "bare_ionisation_energy_eV": 6.37, "bare_electron_affinity_eV": 1.09}, "film": {"formula": "InSb", "space_group": "F-43m", "lattice_lengths_A": [6.528, 6.528, 6.528], "face": "(100)", "cells_in_the_ending": 2, "outer_planes_before_relaxing": "In, Sb₂ at 1.6 Å", "on_the_relaxed_bare_face": "each element's outermost atom lies at a depth of 0.0 Å for In and 0.1 Å for Sb", "note": "The lattice lengths are the unstrained crystal's, and the bare levels the strained film's.", "hse06_gap_eV": 0.06, "r2scan_rvv10_gap_without_spin_orbit_coupling_eV": 0.09, "spin_orbit_coupling_included": true, "bare_ionisation_energy_eV": 4.43, "bare_electron_affinity_eV": 4.36}, "fit": "6 cells of InSb(100) on 10 of La₂O₃(0001), with [010] along [1-100], in 133.4 Å² and 234 atoms; the film is strained by +4.1% and +0.2% in the plane and −2.4% along its normal", "values": {"valence_offset_eV": 2.81, "conduction_offset_eV": -2.4, "work_of_separation_J_per_m2": 0.57, "shortest_distance_across_A": 2.17, "interface_dipole_eV": 0.87, "alignment": "straddling (type I), with the lower conduction edge in InSb and the higher valence edge in InSb"}, "standard_errors": {}, "definitions": {"valence_offset_eV": "The film's valence edge less the substrate's.", "conduction_offset_eV": "The film's conduction edge less the substrate's.", "work_of_separation_J_per_m2": "The energy to part the interface into two relaxed slabs, with the film still strained.", "shortest_distance_across_A": "The shortest distance between an atom of the substrate and one of the film.", "interface_dipole_eV": "How far joining raises the film's levels against the substrate's, from where a common vacuum level puts them."}, "search": ["the learned potential PET-MAD, with D3's dispersion, relaxed 32 placings of 2 pairs of endings, and has a work of separation of 0.70 J/m² for this one", "La₂O₃ ends, before relaxing and in one cell of its face, in O, La at 0.7 Å, O at 2.1 Å", "InSb(100) is made neutral by a partly filled outer plane, and ends, before relaxing and in 2 cells of its face, in In, Sb₂ at 1.6 Å"], "other_endings": null, "bonding": "shortest distance across 2.17 Å (In–O, the film's atom first); contacts within 1.17 times their covalent radii and 0.7 Å of both atoms' shortest: In–O 2.2 per nm² at 2.17–2.18 Å, Sb–La 5.2 per nm² at 3.53–3.99 Å", "structure": {"cell_A": [[0.0, 6.797, 0.0], [-19.621, 0.0, 0.0], [0.0, 0.0, 51.84]], "symbols": "O La O La O O La O La O O La O La O O La O La O O La O La O O La O La O O La O La O O La O La O O La O La O O La O La O O La O La O O La O La O O La O La O O La O La O O La O La O O La O La O O La O La O O La O La O O La O La O O La O La O O La O La O O La O La O O La O La O O La O La O O La O La O O La O La O O La O La O O La O La O O La O La O O La O La O In Sb Sb In In Sb Sb In In Sb Sb In In Sb Sb In In Sb Sb In In Sb Sb In In Sb Sb In In Sb Sb In In Sb Sb In In Sb Sb In In Sb Sb In In Sb Sb In In Sb Sb In In Sb Sb In In Sb Sb In In Sb Sb In In Sb Sb In In Sb Sb In In Sb Sb In In Sb Sb In In Sb Sb In", "substrate_atoms": 150, "positions_from_the_learned_potential_A": [[-15.7, 2.26, 6.68], [-13.74, 1.13, 7.31], [-15.69, 0.01, 8.84], [-15.7, 2.26, 10.34], [-13.73, 1.13, 11.01], [-15.7, 2.27, 12.78], [-13.73, 1.13, 13.44], [-15.7, 6.8, 14.93], [-15.7, 2.27, 16.42], [-13.73, 1.13, 17.07], [-15.7, 2.24, 18.89], [-13.75, 1.08, 19.5], [-15.5, 6.65, 20.92], [-15.61, 2.34, 22.59], [-13.74, 1.09, 23.14], [-17.66, 5.66, 6.68], [-15.7, 4.53, 7.31], [-17.66, 3.4, 8.84], [-17.66, 5.66, 10.34], [-15.69, 4.53, 11.01], [-17.66, 5.66, 12.78], [-15.7, 4.53, 13.44], [-17.66, 3.4, 14.93], [-17.66, 5.66, 16.42], [-15.7, 4.53, 17.07], [-17.65, 5.74, 18.82], [-15.73, 4.56, 19.49], [-17.65, 3.75, 20.94], [-17.63, 5.64, 22.48], [-15.72, 4.56, 23.14], [-11.77, 2.26, 6.68], [-9.81, 1.13, 7.31], [-11.77, 0.01, 8.84], [-11.78, 2.26, 10.34], [-9.81, 1.13, 11.01], [-11.77, 2.27, 12.78], [-9.81, 1.13, 13.44], [-11.77, 0.0, 14.93], [-11.77, 2.27, 16.42], [-9.81, 1.13, 17.07], [-11.73, 2.21, 18.97], [-9.77, 1.07, 19.59], [-11.93, 6.52, 21.1], [-11.87, 2.22, 22.52], [-9.8, 1.16, 22.36], [-13.74, 5.66, 6.68], [-11.78, 4.53, 7.31], [-13.73, 3.4, 8.84], [-13.74, 5.66, 10.34], [-11.77, 4.53, 11.01], [-13.73, 5.66, 12.78], [-11.77, 4.53, 13.44], [-13.73, 3.4, 14.93], [-13.73, 5.66, 16.42], [-11.77, 4.53, 17.07], [-13.71, 5.63, 18.8], [-11.77, 4.54, 19.52], [-13.69, 3.32, 21.13], [-13.81, 5.69, 22.44], [-11.92, 4.34, 23.51], [-7.85, 2.26, 6.68], [-5.89, 1.13, 7.31], [-7.85, 0.01, 8.84], [-7.85, 2.26, 10.34], [-5.88, 1.13, 11.01], [-7.85, 2.27, 12.78], [-5.89, 1.13, 13.44], [-7.85, 6.8, 14.93], [-7.85, 2.27, 16.42], [-5.89, 1.13, 17.07], [-7.92, 2.25, 18.84], [-5.92, 1.18, 19.51], [-7.62, 6.69, 20.88], [-7.83, 2.45, 22.56], [-5.96, 1.27, 23.09], [-9.81, 5.66, 6.68], [-7.85, 4.53, 7.31], [-9.81, 3.4, 8.84], [-9.81, 5.66, 10.34], [-7.85, 4.53, 11.01], [-9.81, 5.66, 12.78], [-7.85, 4.53, 13.44], [-9.81, 3.4, 14.93], [-9.81, 5.66, 16.42], [-7.85, 4.53, 17.07], [-9.86, 5.72, 18.82], [-7.87, 4.58, 19.51], [-9.81, 3.85, 21.21], [-9.94, 5.65, 22.68], [-7.76, 4.83, 23.45], [-3.93, 2.26, 6.68], [-1.96, 1.13, 7.31], [-3.92, 0.01, 8.84], [-3.93, 2.26, 10.34], [-1.96, 1.13, 11.01], [-3.92, 2.27, 12.78], [-1.96, 1.13, 13.44], [-3.92, 6.8, 14.93], [-3.92, 2.27, 16.42], [-1.96, 1.13, 17.07], [-3.92, 2.32, 18.88], [-1.95, 1.13, 19.53], [-3.94, 0.3, 21.1], [-3.85, 2.11, 22.73], [-1.91, 0.91, 23.22], [-5.89, 5.66, 6.68], [-3.93, 4.53, 7.31], [-5.88, 3.4, 8.84], [-5.89, 5.66, 10.34], [-3.92, 4.53, 11.01], [-5.89, 5.66, 12.78], [-3.92, 4.53, 13.44], [-5.89, 3.4, 14.93], [-5.89, 5.66, 16.42], [-3.92, 4.53, 17.07], [-5.81, 5.68, 18.85], [-3.96, 4.53, 19.55], [-6.34, 3.45, 21.0], [-5.89, 5.83, 22.36], [-3.95, 4.43, 22.32], [-0.0, 2.26, 6.68], [-17.66, 1.13, 7.31], [-19.62, 0.01, 8.84], [-0.0, 2.26, 10.34], [-17.66, 1.13, 11.01], [-0.0, 2.27, 12.78], [-17.66, 1.13, 13.44], [0.0, 0.0, 14.93], [-0.0, 2.27, 16.42], [-17.66, 1.13, 17.07], [-19.58, 2.21, 18.85], [-17.65, 1.15, 19.59], [-0.2, 6.58, 21.03], [-0.09, 2.19, 22.65], [-17.63, 1.21, 22.36], [-1.96, 5.66, 6.68], [-0.0, 4.53, 7.31], [-1.96, 3.4, 8.84], [-1.96, 5.66, 10.34], [-19.62, 4.53, 11.01], [-1.96, 5.66, 12.78], [-0.0, 4.53, 13.44], [-1.96, 3.4, 14.93], [-1.96, 5.66, 16.42], [-0.0, 4.53, 17.07], [-2.03, 5.63, 18.91], [-19.59, 4.51, 19.51], [-1.57, 3.2, 21.14], [-1.93, 5.6, 22.43], [-19.57, 4.52, 23.38], [-9.86, 4.66, 45.08], [-14.51, 2.74, 45.16], [-11.73, 6.6, 45.16], [-16.39, 1.27, 43.5], [-13.12, 4.67, 43.49], [-14.76, 6.37, 41.88], [-11.47, 2.98, 41.88], [-9.85, 4.68, 40.3], [-13.12, 1.28, 40.3], [-14.75, 2.98, 38.71], [-11.48, 6.38, 38.71], [-16.39, 1.28, 37.12], [-13.12, 4.68, 37.12], [-14.75, 6.38, 35.52], [-11.48, 2.98, 35.52], [-16.39, 4.68, 33.93], [-13.12, 1.28, 33.93], [-14.75, 2.98, 32.34], [-11.48, 6.38, 32.34], [-16.39, 1.28, 30.75], [-13.12, 4.68, 30.75], [-14.72, 6.38, 29.18], [-11.5, 3.0, 29.2], [-16.32, 4.7, 27.55], [-13.09, 1.28, 27.6], [-14.82, 2.84, 25.95], [-11.11, 6.76, 25.98], [-12.66, 4.53, 25.52], [-3.32, 4.66, 45.08], [-7.97, 2.74, 45.16], [-5.19, 6.6, 45.16], [-9.85, 1.27, 43.5], [-6.58, 4.67, 43.49], [-8.22, 6.37, 41.88], [-4.93, 2.98, 41.88], [-3.31, 4.68, 40.3], [-6.58, 1.28, 40.3], [-8.21, 2.98, 38.71], [-4.94, 6.38, 38.71], [-9.85, 1.28, 37.12], [-6.58, 4.68, 37.12], [-8.21, 6.38, 35.52], [-4.94, 2.98, 35.52], [-9.85, 4.68, 33.93], [-6.58, 1.28, 33.93], [-8.21, 2.98, 32.34], [-4.94, 6.38, 32.34], [-9.85, 1.28, 30.75], [-6.58, 4.68, 30.75], [-8.18, 6.37, 29.19], [-4.98, 2.96, 29.16], [-9.83, 4.69, 27.62], [-6.58, 1.25, 27.53], [-8.65, 2.55, 26.03], [-4.86, 6.43, 25.81], [-7.01, 4.66, 25.47], [-16.4, 4.66, 45.08], [-1.43, 2.74, 45.16], [-18.27, 6.6, 45.16], [-3.31, 1.27, 43.5], [-0.04, 4.67, 43.49], [-1.68, 6.37, 41.88], [-18.01, 2.98, 41.88], [-16.39, 4.68, 40.3], [-0.04, 1.28, 40.3], [-1.67, 2.98, 38.71], [-18.02, 6.38, 38.71], [-3.31, 1.28, 37.12], [-0.04, 4.68, 37.12], [-1.67, 6.38, 35.52], [-18.02, 2.98, 35.52], [-3.31, 4.68, 33.93], [-0.04, 1.28, 33.93], [-1.67, 2.98, 32.34], [-18.02, 6.38, 32.34], [-3.31, 1.28, 30.75], [-0.04, 4.68, 30.75], [-1.68, 6.38, 29.16], [-18.02, 3.01, 29.15], [-3.38, 4.71, 27.58], [-0.06, 1.31, 27.56], [-1.94, 2.84, 25.94], [-17.74, 6.69, 25.93], [-19.62, 4.73, 25.52]], "relaxed_positions_A": [[-15.7, 2.26, 6.68], [-13.74, 1.13, 7.31], [-15.69, 0.01, 8.84], [-15.7, 2.26, 10.34], [-13.73, 1.13, 11.01], [-15.7, 2.27, 12.78], [-13.73, 1.13, 13.44], [-15.7, 6.8, 14.93], [-15.7, 2.27, 16.42], [-13.73, 1.13, 17.07], [-15.7, 2.26, 18.89], [-13.76, 1.1, 19.51], [-15.59, 6.71, 20.92], [-15.63, 2.33, 22.57], [-13.71, 1.1, 23.01], [-17.66, 5.66, 6.68], [-15.7, 4.53, 7.31], [-17.66, 3.4, 8.84], [-17.66, 5.66, 10.34], [-15.69, 4.53, 11.01], [-17.66, 5.66, 12.78], [-15.7, 4.53, 13.44], [-17.66, 3.4, 14.93], [-17.66, 5.66, 16.42], [-15.7, 4.53, 17.07], [-17.65, 5.71, 18.83], [-15.72, 4.55, 19.51], [-17.73, 3.63, 20.96], [-17.65, 5.68, 22.49], [-15.72, 4.58, 23.05], [-11.77, 2.26, 6.68], [-9.81, 1.13, 7.31], [-11.77, 0.01, 8.84], [-11.78, 2.26, 10.34], [-9.81, 1.13, 11.01], [-11.77, 2.27, 12.78], [-9.81, 1.13, 13.44], [-11.77, 0.0, 14.93], [-11.77, 2.27, 16.42], [-9.81, 1.13, 17.07], [-11.73, 2.21, 18.99], [-9.76, 1.06, 19.58], [-11.84, 6.53, 21.09], [-11.83, 2.23, 22.45], [-9.77, 1.16, 22.5], [-13.74, 5.66, 6.68], [-11.78, 4.53, 7.31], [-13.73, 3.4, 8.84], [-13.74, 5.66, 10.34], [-11.77, 4.53, 11.01], [-13.73, 5.66, 12.78], [-11.77, 4.53, 13.44], [-13.73, 3.4, 14.93], [-13.73, 5.66, 16.42], [-11.77, 4.53, 17.07], [-13.73, 5.65, 18.83], [-11.76, 4.54, 19.51], [-13.68, 3.42, 21.06], [-13.79, 5.67, 22.4], [-11.91, 4.35, 23.47], [-7.85, 2.26, 6.68], [-5.89, 1.13, 7.31], [-7.85, 0.01, 8.84], [-7.85, 2.26, 10.34], [-5.88, 1.13, 11.01], [-7.85, 2.27, 12.78], [-5.89, 1.13, 13.44], [-7.85, 6.8, 14.93], [-7.85, 2.27, 16.42], [-5.89, 1.13, 17.07], [-7.9, 2.25, 18.87], [-5.91, 1.17, 19.53], [-7.71, 6.69, 20.9], [-7.82, 2.43, 22.55], [-5.94, 1.26, 23.0], [-9.81, 5.66, 6.68], [-7.85, 4.53, 7.31], [-9.81, 3.4, 8.84], [-9.81, 5.66, 10.34], [-7.85, 4.53, 11.01], [-9.81, 5.66, 12.78], [-7.85, 4.53, 13.44], [-9.81, 3.4, 14.93], [-9.81, 5.66, 16.42], [-7.85, 4.53, 17.07], [-9.84, 5.7, 18.81], [-7.85, 4.57, 19.51], [-9.79, 3.79, 21.19], [-9.9, 5.66, 22.65], [-7.75, 4.78, 23.46], [-3.93, 2.26, 6.68], [-1.96, 1.13, 7.31], [-3.92, 0.01, 8.84], [-3.93, 2.26, 10.34], [-1.96, 1.13, 11.01], [-3.92, 2.27, 12.78], [-1.96, 1.13, 13.44], [-3.92, 6.8, 14.93], [-3.92, 2.27, 16.42], [-1.96, 1.13, 17.07], [-3.92, 2.31, 18.89], [-1.96, 1.13, 19.52], [-3.92, 0.14, 21.04], [-3.85, 2.18, 22.68], [-1.89, 0.98, 23.07], [-5.89, 5.66, 6.68], [-3.93, 4.53, 7.31], [-5.88, 3.4, 8.84], [-5.89, 5.66, 10.34], [-3.92, 4.53, 11.01], [-5.89, 5.66, 12.78], [-3.92, 4.53, 13.44], [-5.89, 3.4, 14.93], [-5.89, 5.66, 16.42], [-3.92, 4.53, 17.07], [-5.83, 5.69, 18.85], [-3.95, 4.54, 19.53], [-6.18, 3.49, 20.98], [-5.86, 5.8, 22.38], [-3.94, 4.47, 22.69], [-0.0, 2.26, 6.68], [-17.66, 1.13, 7.31], [-19.62, 0.01, 8.84], [-0.0, 2.26, 10.34], [-17.66, 1.13, 11.01], [0.0, 2.27, 12.78], [-17.66, 1.13, 13.44], [0.0, 0.0, 14.93], [0.0, 2.27, 16.42], [-17.66, 1.13, 17.07], [-19.6, 2.22, 18.86], [-17.66, 1.13, 19.57], [-0.07, 6.65, 20.98], [-0.05, 2.25, 22.53], [-17.63, 1.21, 22.62], [-1.96, 5.66, 6.68], [-0.0, 4.53, 7.31], [-1.96, 3.4, 8.84], [-1.96, 5.66, 10.34], [-19.62, 4.53, 11.01], [-1.96, 5.66, 12.78], [0.0, 4.53, 13.44], [-1.96, 3.4, 14.93], [-1.96, 5.66, 16.42], [0.0, 4.53, 17.07], [-2.01, 5.65, 18.89], [-19.59, 4.52, 19.5], [-1.74, 3.31, 21.07], [-1.96, 5.62, 22.39], [-19.6, 4.54, 23.36], [-9.86, 4.63, 45.17], [-14.51, 2.7, 45.25], [-11.73, 6.57, 45.25], [-16.39, 1.24, 43.59], [-13.12, 4.64, 43.58], [-14.76, 6.33, 41.97], [-11.47, 2.95, 41.97], [-9.85, 4.64, 40.39], [-13.12, 1.24, 40.39], [-14.75, 2.94, 38.8], [-11.48, 6.34, 38.8], [-16.39, 1.24, 37.21], [-13.12, 4.64, 37.21], [-14.75, 6.34, 35.62], [-11.48, 2.94, 35.62], [-16.39, 4.64, 34.02], [-13.12, 1.24, 34.02], [-14.75, 2.94, 32.43], [-11.48, 6.34, 32.43], [-16.39, 1.24, 30.84], [-13.12, 4.64, 30.84], [-14.73, 6.34, 29.26], [-11.5, 2.96, 29.28], [-16.32, 4.64, 27.63], [-13.1, 1.24, 27.67], [-14.82, 2.8, 25.98], [-11.12, 6.69, 26.04], [-12.66, 4.49, 25.52], [-3.32, 4.63, 45.17], [-7.97, 2.7, 45.25], [-5.19, 6.57, 45.25], [-9.85, 1.24, 43.59], [-6.58, 4.64, 43.58], [-8.22, 6.33, 41.97], [-4.93, 2.95, 41.97], [-3.31, 4.64, 40.39], [-6.58, 1.24, 40.39], [-8.21, 2.94, 38.8], [-4.94, 6.34, 38.8], [-9.85, 1.24, 37.21], [-6.58, 4.64, 37.21], [-8.21, 6.34, 35.62], [-4.94, 2.94, 35.62], [-9.85, 4.64, 34.02], [-6.58, 1.24, 34.02], [-8.21, 2.94, 32.43], [-4.94, 6.34, 32.43], [-9.85, 1.24, 30.84], [-6.58, 4.64, 30.84], [-8.18, 6.33, 29.28], [-4.98, 2.92, 29.24], [-9.84, 4.66, 27.71], [-6.57, 1.19, 27.62], [-8.61, 2.54, 26.09], [-4.85, 6.42, 25.87], [-6.98, 4.65, 25.5], [-16.4, 4.63, 45.17], [-1.43, 2.7, 45.25], [-18.27, 6.57, 45.25], [-3.31, 1.24, 43.59], [-0.04, 4.64, 43.58], [-1.68, 6.33, 41.97], [-18.01, 2.95, 41.97], [-16.39, 4.64, 40.39], [-0.04, 1.24, 40.39], [-1.67, 2.94, 38.8], [-18.02, 6.34, 38.8], [-3.31, 1.24, 37.21], [-0.04, 4.64, 37.21], [-1.67, 6.34, 35.62], [-18.02, 2.94, 35.62], [-3.31, 4.64, 34.02], [-0.04, 1.24, 34.02], [-1.67, 2.94, 32.43], [-18.02, 6.34, 32.43], [-3.31, 1.24, 30.84], [-0.04, 4.64, 30.84], [-1.69, 6.33, 29.24], [-18.02, 2.96, 29.23], [-3.38, 4.66, 27.65], [-0.06, 1.26, 27.64], [-1.95, 2.77, 25.99], [-17.75, 6.58, 26.01], [-19.64, 4.66, 25.53]], "largest_force_eV_per_A": 0.05}, "notes_on_the_results": {"warnings": ["InSb's bare levels, and so the dipole, are those of its partly filled plane, and may be far from a real surface's. So may the line-up, where the crystals hardly bond.", "Spin–orbit coupling may close or invert InSb's gap, so its edges may be out by a few tenths of an eV.", "Alone, the slab of InSb has rearranged, moving an atom of In by 1.4 Å, much as in the joined cell. Its bare levels are that slab's, and the work is measured against it.", "The comparison with measurements had no search of the whole zone, and took every spin–orbit shift from r²SCAN, so it doesn't test how the edges of InSb are found here."], "why_null": "Values of other_endings that aren't known to be sound are left out."}, "run_times": ["structure search with the learned potential PET-MAD and D3 (234 atoms): 566 s on 16 vCPUs (AMD EPYC).", "r²SCAN+rVV10 potentials and edges of a bulk crystal in our DFT code, 2 runs (2 to 5 atoms): 5 to 6 s each on 16 vCPUs (AMD EPYC).", "HSE06 band edges of a bulk crystal in our DFT code, 2 runs (2 to 5 atoms): 6 to 7 s each on 16 vCPUs (AMD EPYC).", "r²SCAN+rVV10 relaxation of a slab in our DFT code, 3 runs (234 atoms): 734 to 3,921 s each on 60 vCPUs (AMD EPYC, Intel Xeon).", "r²SCAN+rVV10 single point of a slab in our DFT code, 2 runs (234 atoms): 319 to 369 s each on 60 vCPUs (AMD EPYC).", "r²SCAN+rVV10 relaxation of a slab in our DFT code, 3 runs (84 to 150 atoms): 110 to 845 s each on 16 vCPUs (AMD EPYC).", "r²SCAN+rVV10 single point of a slab in our DFT code, 3 runs (84 to 150 atoms): 98 to 134 s each on 16 vCPUs (Intel Xeon).", "HSE06 band edges of La₂O₃, at listed points and over the zone, in our DFT code (5 atoms): 16 s on 16 vCPUs (Intel Xeon).", "HSE06 band edges of InSb, at listed points and over the zone, in our DFT code (2 atoms): 8 s on 16 vCPUs (AMD EPYC).", "HSE06 band edges of InSb over the zone, without and with spin–orbit coupling, each started from r²SCAN, in our DFT code (2 atoms): 74 s on 16 vCPUs (Intel Xeon)."]}